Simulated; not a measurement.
{"property": "how strain changes a point defect's energies", "host": "germanium", "formula": "Ge", "defect": "N on a site of Ge paired with an interstitial H", "symbol": "N_Ge–H_i", "method": "Plane-wave PAW DFT, in a supercell of 256 sites with one k-point away from Γ, Gaussian smearing of 0.01 eV and no symmetry, at 0 K and without vibrations, dispersion or spin–orbit coupling. Each charge starts from its own lowest site, structure and spin, which a search of many sites, rebonded shapes and random moves had found in r²SCAN and HSE06, without strain and with an older build. HSE06 relaxed the atoms to 0.005 eV/Å without strain, and to 0.01 at each strain of the series. DD-r²SCAN and r²SCAN each moved the atoms again, without strain. Each method has its own lattice and elastic constants, and its cutoff's middle is 510 eV in HSE06, 570 eV in DD-r²SCAN and 570 eV in r²SCAN. DD-r²SCAN is a dielectric-dependent global hybrid on r²SCAN, whose 5.8% of exact exchange is the inverse of r²SCAN's optical permittivity. Each relaxed cell was searched for lower electronic states, with an open shell's net spin held. A strained one starts from the unstrained structure and magnetic order, so another form may come lower under strain. Dipoles come from the stress less the perfect supercell's, averaged over the defect's own symmetry. Charged formation energies have Kumagai and Oba's correction, with r²SCAN's static permittivity and its slope in the strain. Their dipoles take the band edge's own slope, in place of the program's estimated offset.", "known_error": "Against measurements, and as a share of their mean size, HSE06 missed the volumes of 12 dopants in Si, Ge, GaAs and diamond by 20% on average, the pressure shifts of 16 levels in Si, Ge, GaAs and InP by 19%, and the traceless dipoles of 6 defects in Si and diamond by 26%, with every clear sign right. Most of those levels' shifts are largely the band's own. No other host was checked, and so no oxide or nitride.", "definitions": "Strain and stress are positive in tension. The conventional cell's a lies along x and its b in the plane of x and y, and tensors are listed as xx, yy, zz, yz, xz and xy. The elastic dipole is minus the formation energy's slope in the strain, with the atoms' chemical potentials fixed. The relaxation volume is that energy's slope in the pressure, where 1 Å³ is 6.24 meV/GPa. It's the crystal's change of volume at a fixed number of sites. An atom's listed neighbours are only its nearest, and may leave out bonds that are over about a tenth longer. A charged defect's values depend on where its electrons go, and have the Fermi level tied to the valence band's top unless they name the conduction band. Where a strain splits either edge, dipoles and slopes take its mean, while the series takes the highest valence state and the lowest conduction one. Germanium's gap and conduction edge are taken at L, as in the real crystal, though a method can put Γ lower. Under biaxial strain the crystal is a film on the named plane with a free face, and under uniaxial stress a bar along the named direction with free sides, both by linear elasticity. Slopes are for the printed orientation under each equivalent plane or direction. The series takes at each sign the one that lowers the energy most, as if the defect could turn. Each charge is oriented and turned by itself, so the difference of two charges' printed slopes needn't be a level's.", "notes": ["In this host relaxation volumes, and the slopes that follow from them, depend on the supercell's size. In r²SCAN a larger supercell changed 9 of 13 tested states' relaxation volumes in this host by 12 to 36%.", "In HSE06 the charge -1 has a carrier that is only weakly bound, and spreads over many atoms. Its dipole's shape and axis may follow the supercell and its k-point, so those, its slopes and its series away from pure pressure are unreliable in every method.", "At a biaxial strain of -2% in HSE06, the charge -1 may have changed its form, as an atom moved 0.66 Å and its energy is 138 meV lower than the stresses account for."], "host_crystal": {"space_group": "Fd-3m", "a_b_c_Å": {"HSE06": [5.686, 5.686, 5.686], "DD-r²SCAN": [5.667, 5.667, 5.667], "r²SCAN": [5.676, 5.676, 5.676]}, "volume_per_atom_Å3": {"HSE06": 22.98, "DD-r²SCAN": 22.75, "r²SCAN": 22.86}, "bulk_modulus_GPa": {"HSE06": 72, "DD-r²SCAN": 74, "r²SCAN": 72}, "elastic_constants_in_HSE06_GPa": {"C11": 128, "C12": 44, "C44": 68}, "band_gap_eV": {"HSE06": 0.74, "DD-r²SCAN": 0.67, "r²SCAN": 0.43}, "gap_under_pressure_meV_per_GPa": {"HSE06": 51.2, "DD-r²SCAN": 48.4, "r²SCAN": 46.5}, "dipole_to_add_per_unit_charge_for_the_conduction_band_in_HSE06_eV": [3.7, 3.7, 3.7, 0.0, 0.0, 0.0]}, "states": [{"charge": 0, "net_spin_μB": 0, "structure_in_HSE06": {"point_group_within_0.04_Å": "3m", "in_words": "One N has 1 H at 1.05 Å and 3 Ge at 2.08 Å, and lies 0.66 Å from a site of Ge, which in the perfect crystal has 4 neighbours at a mean 2.46 Å. One H has 1 N at 1.05 Å, and lies 0.39 Å from a site of Ge, which in the perfect crystal has 4 neighbours at a mean 2.46 Å.", "nearest_atoms_Å": ["N -0.30 -0.30 -0.30", "H 0.30 0.30 0.30", "Ge 1.22 -1.30 -1.30", "Ge -1.30 1.22 -1.30", "Ge -1.30 -1.30 1.22"]}, "Bader_charges_and_volumes_in_HSE06": "N -1.40 e and 14.9 Å³; H +0.36 e and 2.8 Å³", "elastic_dipole_eV": {"HSE06": [-5.1, -5.1, -5.1, 6.3, 6.3, 6.3], "DD-r²SCAN": [-4.8, -4.8, -4.8, 6.2, 6.2, 6.2], "r²SCAN": [-4.5, -4.5, -4.5, 5.9, 5.9, 5.9]}, "relaxation_volume_Å3": {"HSE06": -11.2, "DD-r²SCAN": -10.4, "r²SCAN": -10.1}, "slopes_of_the_formation_energy": {"meV_per_%_of_biaxial_strain": {"(0 0 1), (0 1 0), (1 0 0)": {"HSE06": 66, "DD-r²SCAN": 63, "r²SCAN": 59}}, "meV_per_%_of_strain_under_uniaxial_stress": {"[1 1 0], [0 1 1], [1 0 1]": {"HSE06": -32, "DD-r²SCAN": -33, "r²SCAN": -31}, "[1 -1 0], [1 0 -1], [0 1 -1]": {"HSE06": 97, "DD-r²SCAN": 94, "r²SCAN": 89}}}}, {"charge": -1, "net_spin_μB": 1, "structure_in_HSE06": {"point_group_within_0.04_Å": "3m", "in_words": "One N lies between the sites, with 1 H at 1.05 Å and 3 Ge at 2.08 Å. One H has 1 N at 1.05 Å, and lies 0.35 Å from a site of Ge, which in the perfect crystal has 4 neighbours at a mean 2.46 Å.", "nearest_atoms_Å": ["N 0.30 0.30 -0.30", "H -0.30 -0.30 0.30", "Ge 1.28 -1.25 -1.28", "Ge -1.25 1.28 -1.28", "Ge 1.28 1.28 1.25"]}, "Bader_charges_and_volumes_in_HSE06": "N -1.38 e and 14.7 Å³; H +0.36 e and 2.7 Å³", "elastic_dipole_eV": {"HSE06": [-2.5, -2.5, -2.5, -3.8, -3.8, 3.8], "DD-r²SCAN": [-2.4, -2.4, -2.4, -3.6, -3.6, 3.6], "r²SCAN": [-2.2, -2.2, -2.2, -3.2, -3.2, 3.2]}, "relaxation_volume_Å3": {"HSE06": -5.5, "DD-r²SCAN": -5.2, "r²SCAN": -4.8}, "relaxation_volume_with_the_Fermi_level_at_the_conduction_band_Å3": {"HSE06": -13.7, "DD-r²SCAN": -13.0, "r²SCAN": -12.3}, "slopes_of_the_formation_energy": {"meV_per_%_of_biaxial_strain": {"(0 0 1), (0 1 0), (1 0 0)": {"HSE06": 32, "DD-r²SCAN": 31, "r²SCAN": 28}}, "meV_per_%_of_strain_under_uniaxial_stress": {"[1 1 0], [1 0 -1], [0 1 -1]": {"HSE06": -23, "DD-r²SCAN": -21, "r²SCAN": -19}, "[1 -1 0], [0 1 1], [1 0 1]": {"HSE06": 54, "DD-r²SCAN": 52, "r²SCAN": 46}}}}], "levels": [{"transition": "(0/-1)", "notes": ["In r²SCAN it lies outside the gap."], "above_the_valence_band_eV": {"HSE06": 0.73, "DD-r²SCAN": 0.61, "r²SCAN": 0.44}, "growth_of_its_distance_from_the_valence_band_meV_per_GPa": {"HSE06": 36, "DD-r²SCAN": 33, "r²SCAN": 33}, "growth_of_its_distance_from_the_conduction_band_meV_per_GPa": {"HSE06": 15, "DD-r²SCAN": 16, "r²SCAN": 14}}], "agreement_of_the_methods": "Each of the defect's volumes and slopes has 3 methods. Of the 11 that aren't close to zero, they agree on every sign, and their range is a median 11% of the largest size. They agree on the order of the charges' volumes.", "series_in_HSE06": {"hydrostatic_pressure": {"volume_change_%": [-1.5, 0.0, 1.5], "pressure_GPa": [1.12, 0.0, -1.04], "band_gap_eV": [0.796, 0.74, 0.686], "charge_0": {"change_in_formation_energy_meV": [-79, 0, 73], "mean_distance_from_N_to_its_1_nearest_H_Å": [1.05, 1.049, 1.048], "mean_distance_from_H_to_its_1_nearest_N_Å": [1.05, 1.049, 1.048]}, "charge_-1": {"change_in_formation_energy_meV": [-41, 0, 32], "mean_distance_from_N_to_its_1_nearest_H_Å": [1.05, 1.049, 1.048], "mean_distance_from_H_to_its_1_nearest_N_Å": [1.05, 1.049, 1.048]}, "(0/-1)_above_the_valence_band_eV": [0.766, 0.728, 0.688], "notes": ["At +1.5%, (0/-1) lies in the conduction band, so the charge -1 isn't stable in the gap there, though the supercell holds it."]}, "biaxial_strain_on_(0 0 1)_unless_another_is_named": {"strain_%": [-2.0, -1.0, 0.0, 1.0, 2.0], "stress_GPa": [-3.05, -1.47, 0.0, 1.36, 2.62], "volume_change_per_unit_strain": 1.3, "band_gap_eV": [0.714, 0.735, 0.74, 0.598, 0.45], "rise_of_the_valence_top_beyond_its_mean_slope_meV": [102, 49, 0, 90, 178], "what_spin–orbit_coupling_would_add_to_that_rise_meV": [1, 1, 0, -35, -53], "charge_0": {"change_in_formation_energy_meV": [-172, -75, 0, 58, 99], "mean_distance_from_N_to_its_1_nearest_H_Å": [1.05, 1.05, 1.049, 1.047, 1.046], "mean_distance_from_H_to_its_1_nearest_N_Å": [1.05, 1.05, 1.049, 1.047, 1.046]}, "charge_-1": {"change_in_formation_energy_meV": [-415, -96, 0, -72, -164], "mean_distance_from_N_to_its_1_nearest_H_Å": [1.025, 1.049, 1.049, 1.048, 1.046], "mean_distance_from_H_to_its_1_nearest_N_Å": [1.025, 1.049, 1.049, 1.048, 1.046]}, "(0/-1)_above_the_valence_band_eV": [0.484, 0.707, 0.728, 0.598, 0.464], "notes": ["At +2%, (0/-1) lies in the conduction band, so the charge -1 isn't stable in the gap there, though the supercell holds it."]}, "uniaxial_stress_along_[1 1 0]_unless_another_is_named": {"strain_%": [-1.0, 0.0, 1.0], "stress_GPa": [-1.42, 0.0, 1.35], "volume_change_per_unit_strain": 0.64, "band_gap_eV": [0.639, 0.74, 0.615], "rise_of_the_valence_top_beyond_its_mean_slope_meV": [68, 0, 43], "what_spin–orbit_coupling_would_add_to_that_rise_meV": [-26, 0, -11], "charge_0": {"direction": ["[1 -1 0]", null, "[1 1 0]"], "change_in_formation_energy_meV": [-101, 0, -37], "mean_distance_from_N_to_its_1_nearest_H_Å": [1.05, 1.049, 1.049], "mean_distance_from_H_to_its_1_nearest_N_Å": [1.05, 1.049, 1.049]}, "charge_-1": {"direction": ["[1 -1 0]", null, "[1 1 0]"], "change_in_formation_energy_meV": [-136, 0, -75], "mean_distance_from_N_to_its_1_nearest_H_Å": [1.05, 1.049, 1.049], "mean_distance_from_H_to_its_1_nearest_N_Å": [1.05, 1.049, 1.049]}, "(0/-1)_above_the_valence_band_eV": [0.693, 0.728, 0.69], "notes": ["At -1% and +1%, (0/-1) lies in the conduction band, so the charge -1 isn't stable in the gap there, though the supercell holds it."]}}, "run_times": ["HSE06 relaxation and search for lower states of the perfect supercell, in the DFT code (256 atoms): 115 s on one H200.", "HSE06 relaxation and search for lower states, in the DFT code, 3 runs (257 atoms): 139 to 157 s each on one H200.", "HSE06 relaxations and searches for lower states under strain of the perfect supercell, in the DFT code (256 atoms): 223 s on one H100.", "HSE06 relaxations and searches for lower states under strain of the perfect supercell, in the DFT code, 3 runs (256 atoms): 217 to 415 s each on one H200.", "HSE06 relaxations and searches for lower states under strain, in the DFT code, 2 runs (257 atoms): 1,033 to 1,044 s each on one H200.", "DD-r²SCAN relaxation and search for lower states of the perfect supercell, in the DFT code (256 atoms): 132 s on one H200.", "DD-r²SCAN relaxation and search for lower states, in the DFT code, 2 runs (257 atoms): 168 to 197 s each on one H200.", "r²SCAN relaxation and search for lower states of the perfect supercell, in the DFT code (256 atoms): 295 s on 32 vCPUs (AMD EPYC).", "r²SCAN relaxation and search for lower states, in the DFT code, 2 runs (257 atoms): 1,487 to 1,505 s each on 32 vCPUs (AMD EPYC, Intel Xeon)."]}